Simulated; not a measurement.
{"formula": "Tl2BaP4O12", "space_group": "I-4", "property": "band gap", "method": {"name": "HSE06, without phonons or spin–orbit coupling, but for the values that name the coupling", "program": "dft", "known_error": "In our tests on 56 compounds of Tl, Pb or Bi, HSE06 without spin–orbit coupling missed the measured gap by 0.5 eV on average, and was usually too wide."}, "notes": ["HSE06's band edges were sought on its k-mesh, at points where the ground state's bands lie at or near their edges, and where its own levels pointed to a narrower gap. So a place that symmetry doesn't fix is usually taken from those bands, and is only rough.", "The change that spin–orbit coupling makes to the gap is from HSE06 made self-consistent with it.", "In our tests on 16 gaps under 4 eV, HSE06 with the coupling was 0.2 eV narrower than measured on average, and it can be 1 eV narrower in an ionic crystal.", "Coordinates of k are in the reciprocal axes of the conventional cell."], "values": {"band_gap_eV": 5.61, "gap_type": "indirect", "valence_top_at": "Γ", "conduction_bottom_at": "zone-boundary point k = (0, 0, 1)", "least_direct_gap_eV": 5.97, "least_direct_gap_at": "near k = (0, 0, 0.77)", "band_gap_with_spin_orbit_eV": 5.26, "least_direct_gap_with_spin_orbit_eV": 5.59}, "structure": {"cell": {"a": 7.668, "c": 10.645}, "sites": [["Tl", "4e", 0, 0, 0.1673], ["Ba", "2c", 0, 0.5, 0.25], ["P", "8g", 0.1527, 0.2158, 0.5323], ["O", "8g", 0.0534, 0.8077, 0.5599], ["O", "8g", 0.1233, 0.6866, 0.0414], ["O", "8g", 0.1907, 0.7619, 0.3431]], "relaxed_in": "r²SCAN", "starting_structure": "a guess, made by putting other elements into another crystal's structure, and relaxing or resizing it with learned potentials"}, "ground_state": {"method": "r²SCAN", "program": "dft", "energy_above_hull_meV_per_atom": 0, "band_gap_eV": 4.84, "band_gap_with_spin_orbit_eV": 4.47, "magnetic_order": "none"}, "run_times": {"this_property": ["HSE06 single point with band energies, 2 runs (19 atoms, 16 k-points): 20 s (bands at 4 k-points) and 27 s (bands at 2 k-points) on 16 vCPUs (Intel Xeon).", "HSE06+SOC single point with band energies (19 atoms, 16 k-points, bands at 2 k-points): 2.6 min on 16 vCPUs (Intel Xeon).", "Together these used 55 vCPU-minutes."]}}